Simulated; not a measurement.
{"series": "Adsorption of compounds of Zr on bare α-Al₂O₃(0001)", "what_changes": "the ligands", "about": "These values are gathered from the members' own records, and the series may have further members that aren't given here. A pair of members is compared in the methods that have both. The methods disagree on it if two put it in opposite orders, each by more than any stated margin, and it's otherwise too close to tell if one is within that margin. Signs are counted likewise. A percentage is null where the mean size is within the margin. Agreement between methods doesn't show that they're right.", "quantities": [{"quantity": "adsorption energy, in eV", "methods_and_checks": ["Plane-wave PAW DFT, with one adsorbate in a periodic slab's cell. A learned potential proposed the poses, r²SCAN+rVV10 relaxed the best, and the other functionals took its lowest structure, which they relaxed again on metals and left as it was elsewhere, so another form may be lower in them. Each value is for the lowest structure found in which the adsorbate stays whole, counted from the clean slab and the free adsorbate, and is negative for binding. A member that reacted in every start, or in effect in its lowest structure, is missing. Reactions weren't searched for and no barrier was calculated, so a member with no remark on a lower product may be only metastable too. Members can also differ in their cell, as each one's coverage shows, and unlike surfaces in their slab's thickness and in how fully they're ended."], "members": [{"member": "ZrCl4", "note": "0.7 per nm²; Zr bonded to the surface's O at 2.08 Å; its class is unchecked against measurements", "r²SCAN+rVV10": -4.38, "rev-vdW-DF2": -3.99, "RPBE-D3": -3.77, "HSE06-D3": -4.66, "ωB97M-V": -4.51}, {"member": "Zr(NMe2)4", "note": "0.7 per nm²; Zr bonded to the surface's O at 2.37 Å; its class is unchecked against measurements", "r²SCAN+rVV10": -6.4, "rev-vdW-DF2": -5.75, "RPBE-D3": -5.7, "HSE06-D3": -6.64, "ωB97M-V": -6.64}, {"member": "ZrCp(NMe2)3", "note": "0.7 per nm²; Zr bonded to the surface's O at 2.33 Å, with 4 Zr–C bonds much stretched; the search also met a lower product of a reaction, at -5.58 eV in r²SCAN+rVV10; its class is unchecked against measurements; its own record has a doubt", "r²SCAN+rVV10": -5.05, "rev-vdW-DF2": -4.5, "RPBE-D3": -4.59, "HSE06-D3": -5.4, "ωB97M-V": -5.21}, {"member": "Zr(NEtMe)4", "note": "0.7 per nm²; N bonded to the surface's Al at 1.89 Å; its class is unchecked against measurements", "r²SCAN+rVV10": -6.32, "rev-vdW-DF2": -5.68, "RPBE-D3": -5.71, "HSE06-D3": -6.66, "ωB97M-V": -6.61}], "agreement": {"margin": 0.05, "all methods": {"on_each_member's_sign": {"agree": 4, "disagree": 0}, "on_each_pair's_order": {"agree": 5, "disagree": 0, "too_close_to_tell": 1}}, "rev-vdW-DF2 against r²SCAN+rVV10": {"on_each_member's_sign": {"agree": 4, "disagree": 0}, "on_each_pair's_order": {"agree": 6, "disagree": 0}, "mean_difference": 0.558, "mean_absolute_difference_as_percent_of_the_mean_size": 10.1, "mean_absolute_difference_in_changes_between_members_as_percent_of_their_mean_size": 11.9}, "RPBE-D3 against r²SCAN+rVV10": {"on_each_member's_sign": {"agree": 4, "disagree": 0}, "on_each_pair's_order": {"agree": 5, "disagree": 0, "too_close_to_tell": 1}, "mean_difference": 0.595, "mean_absolute_difference_as_percent_of_the_mean_size": 10.7, "mean_absolute_difference_in_changes_between_members_as_percent_of_their_mean_size": 9.8}, "HSE06-D3 against r²SCAN+rVV10": {"on_each_member's_sign": {"agree": 4, "disagree": 0}, "on_each_pair's_order": {"agree": 5, "disagree": 0, "too_close_to_tell": 1}, "mean_difference": -0.302, "mean_absolute_difference_as_percent_of_the_mean_size": 5.5, "mean_absolute_difference_in_changes_between_members_as_percent_of_their_mean_size": 5.3}, "ωB97M-V against r²SCAN+rVV10": {"on_each_member's_sign": {"agree": 4, "disagree": 0}, "on_each_pair's_order": {"agree": 5, "disagree": 0, "too_close_to_tell": 1}, "mean_difference": -0.205, "mean_absolute_difference_as_percent_of_the_mean_size": 3.7, "mean_absolute_difference_in_changes_between_members_as_percent_of_their_mean_size": 7.6}}}]}